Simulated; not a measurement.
{"formula": "Sc4Cu3Ag", "space_group": "P4/mmm", "property": "surface energy and work function", "of": {"face": "(1 0 1)", "termination": "half a plane of Ag, with Sc at 0.38 Å beneath it as cut"}, "method": {"name": "r²SCAN on a slab", "program": "dft"}, "notes": ["The cut leaves half of one plane on each side, and a face that ends in a whole plane can have very different values.", "The cut breaks 26.9 Sc–Cu (2.80 to 2.81 Å), 11.2 Sc–Sc (3.21 to 3.27 Å), 9.0 Sc–Ag (2.95 Å), 6.7 Cu–Cu (3.27 Å) and 2.2 Ag–Ag (3.27 Å) bonds per nm², for the two new faces together.", "The slab is bare and stoichiometric. A learned potential (PET-OMat) chose its cut and starting positions, from which r²SCAN relaxed it."], "caution": "Some of these results are doubtful; see the notes after them.", "structure": {"cell": {"a": 3.266, "c": 13.267}, "sites": [["Sc", "2g", 0, 0, 0.1211], ["Sc", "2g", 0, 0, 0.3615], ["Cu", "1c", 0.5, 0.5, 0], ["Cu", "2h", 0.5, 0.5, 0.2421], ["Ag", "1d", 0.5, 0.5, 0.5]], "relaxed_in": "r²SCAN", "starting_structure": "a guess, made by putting other elements into another crystal's structure, and relaxing or resizing it with learned potentials", "slab": {"atoms": 64, "thickness_A": 12.7, "surface_cell": {"a": 3.27, "b": 27.33, "gamma": 90.0}}}, "values": {"surface_energy_J_per_m2": null, "work_function_eV": null}, "ground_state": {"method": "r²SCAN", "program": "dft", "energy_above_hull_meV_per_atom": 2, "magnetic_order": "none"}, "notes_on_the_results": {"notes": ["More than 3.5 Å below the face, neighbouring atoms move 0.5 Å against each other as the slab relaxes, so it may no longer be a piece of this crystal. So its figures are unreliable, and none is given as a value."], "on_the_method": {"known_error": "None applies, since it gives no value."}}, "run_times": {"this_property": ["The learned potential PET-OMat, first guess at the structure, which DFT may not use (8 atoms): 11 s on 4 vCPUs (AMD EPYC).", "The learned potential PET-OMat, screening and relaxations of candidate slabs, 3 runs (at most 112 atoms): from 92 s (1 face) to 5.0 min (15 faces) on 16 vCPUs (AMD EPYC), summing to 8.2 min.", "r²SCAN relaxation in a fixed cell (8 atoms, 144 k-points, cell with vacuum, 4 steps): 47 s on 4 vCPUs (Intel Xeon).", "r²SCAN relaxation in a fixed cell, 4 runs (cell with vacuum): from 39 s (32 atoms, 36 k-points, 5 steps) to 5.9 min (64 atoms, 24 k-points, 8 steps) on 16 vCPUs, summing to 11 min.", "r²SCAN single point, 4 runs (8 atoms): from 26 s (1,445 k-points) to 1.8 min (1,428 k-points) on 4 vCPUs (Intel Xeon), summing to 4.1 min.", "r²SCAN single point, 5 runs: from 25 s (16 atoms, 714 k-points) to 2.3 min (64 atoms, 34 k-points, cell with vacuum) on 16 vCPUs, summing to 7.2 min.", "Together these used 7.4 vCPU-hours.", "These runs were for 5 cuts of its faces together."]}}